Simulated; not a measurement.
{"material": "Cmcm NiB(010) on Fm-3m Na₂Te(110)", "family": "metals on semiconductors and insulators", "design": {"substrate": "Na2Te", "film": "NiB", "fit": 1}, "method": "One abrupt interface between two stoichiometric slabs in vacuum, at 0 K, with the film strained to the substrate. Indices are on the axes of each space group's standard setting. Each crystal was relaxed beforehand in r²SCAN+rVV10 in VASP. The learned potential PET-MAD ranked its faces and endings, and with D3 chose the arrangement, and but for magnetic metals and some other magnets set the film's thinning and inner displacements and each slab's far face, which DFT holds as they are. r²SCAN+rVV10 in our DFT code (PAW, 480 eV, dipole correction) relaxed up to 6 Å on each side of the interface, and the same atoms of each slab alone, for up to three pairs of endings. The values are those of the pair with the highest work of separation less the cost of its two cuts, which is the potential's less what the bare slabs gain in DFT. Band edges are those of the unstrained bulk crystals in HSE06, plus any spin–orbit shift from r²SCAN in VASP, lined up by the atoms' potentials in each slab's middle, and followed to the interface along any field there.", "check_against_measurements": {"summary": "The barriers were compared with published measurements on 249 pairs, whatever face was measured and with a pair's two barriers related by its measured gap, and were 0.45 eV off for electrons and 0.53 for holes (root mean square), with the largest misses on wide gaps. Their differences between two substrates under one metal beat predicting none, though for electrons only narrowly without the gaps of over 5 eV, but those between two metals on one substrate didn't: they were 0.44 eV off against 0.38, though 70% of those measured at 0.2 eV or more had the right sign. The works were compared with those of 62 pairs, mostly from liquid drops on ceramics or glass and then raised by 28% (the median by which the solid metals' calculated surface energies exceed their liquids' measured surface tensions), and were 0.76 J/m² too high on average, most of all on nitrides, SiC and diamond, and their differences were worse than predicting none (1.04 against 0.54 J/m²). The dipole is unchecked. Where two metals' barriers were calculated to differ by 0.65 eV or more, the measured difference was typically a third of that, so a ranking of metals is the calculation's, and may not hold in real contacts. The 25 electron barriers that were calculated at 0.6 eV or less, with 1.5 eV or more for holes, were 0.5 eV too low on average. About a fifth of the library was added after this comparison: most of its magnets, ordered alloys and semimetals, every crystal of over 24 atoms, and those with Pr, Nd or a noble gas. Eleven electron barriers with those metals, seven of them Cr's, were then 0.77 eV off, or 0.43 without Cr on BN, which was 2.2 eV too low. Three more were stopped unfinished.", "properties": {"electron barrier": {"bar": "missed, with an error in a change of substrate of 0.63 eV, against a bar of 0.40 and 1.31 for predicting no change", "least_change_taken_as_resolved": "0.65 eV"}, "hole barrier": {"bar": "missed, with an error in a change of substrate of 0.80 eV, against a bar of 0.40 and 1.71 for predicting no change", "least_change_taken_as_resolved": "0.8 eV"}}, "failed": {"a barrier's change between two metals on one substrate": "an error of 0.44 eV, against a bar of 0.40 and 0.38 for predicting no change", "work of separation": "an error in a change of 1.04 J/m², against a bar of 0.45 and 0.54 for predicting no change"}}, "known_limit": "Against measurements of liquid metals on crystals with a gap, this method's works of separation did worse than predicting no change. They are those of ideal, clean faces, and can be many times the measured ones, above all on diamond, SiC and nitrides. Our DFT code often warns that a k-mesh, which is shifted off Γ, lacks the crystal's symmetry. For 107 bulk crystals with that warning, the HSE06 gaps were within 0.1 eV of VASP's. Its effect on the slabs is untested.", "warnings": ["Nothing tests how far the two crystals would react in time, or whether this interface could be grown. Other faces, endings or oxygen contents can give very different values."], "substrate": {"formula": "Na2Te", "space_group": "Fm-3m", "lattice_lengths_A": [7.223, 7.223, 7.223], "face": "(110)", "cells_in_the_ending": 1, "outer_planes_before_relaxing": "Na₂Te, Na₂Te at 2.6 Å", "on_the_relaxed_bare_face": "each element's outermost atom lies at a depth of 0.0 Å for Te and 0.1 Å for Na", "hse06_gap_eV": 2.72, "r2scan_rvv10_gap_without_spin_orbit_coupling_eV": 2.66, "spin_orbit_coupling_included": true, "bare_ionisation_energy_eV": 5.07, "bare_electron_affinity_eV": 2.35}, "film": {"formula": "NiB", "space_group": "Cmcm", "lattice_lengths_A": [2.908, 7.304, 2.959], "face": "(010)", "cells_in_the_ending": 1, "outer_planes_before_relaxing": "Ni, B at 0.6 Å, B at 1.6 Å, Ni at 2.1 Å", "on_the_relaxed_bare_face": "each element's outermost atom lies at a depth of 0.0 Å for Ni and 0.4 Å for B", "note": "The lattice lengths are the unstrained crystal's, and the bare levels the strained film's.", "bare_work_function_eV": 5.21}, "fit": "9 cells of NiB(010) on 2 of Na₂Te(110), with [30-1] along [1-1-2], in 73.8 Å² and 156 atoms; the film is strained by −0.3% and −4.4% in the plane and +2.6% along its normal", "values": {"electron_barrier_eV": 0.72, "hole_barrier_eV": 2.0, "work_of_separation_J_per_m2": 0.76, "shortest_distance_across_A": 2.73, "interface_dipole_eV": 2.14}, "standard_errors": {}, "definitions": {"electron_barrier_eV": "The substrate's conduction edge less the Fermi level.", "hole_barrier_eV": "The Fermi level less the substrate's valence edge.", "work_of_separation_J_per_m2": "The energy to part the interface into two relaxed slabs, with the film still strained.", "shortest_distance_across_A": "The shortest distance between an atom of the substrate and one of the film.", "interface_dipole_eV": "How far joining raises the film's levels against the substrate's, from where a common vacuum level puts them."}, "search": ["the learned potential PET-MAD, with D3's dispersion, relaxed 32 placings, and has a work of separation of 0.89 J/m² for this one", "Na₂Te ends, before relaxing and in one cell of its face, in Na₂Te, Na₂Te at 2.6 Å", "NiB ends, before relaxing and in one cell of its face, in Ni, B at 0.6 Å, B at 1.6 Å, Ni at 2.1 Å"], "other_endings": [], "bonding": "shortest distance across 2.73 Å (Ni–Te, the film's atom first); contacts within 1.17 times their covalent radii and 0.7 Å of both atoms' shortest: Ni–Te 8.1 per nm² at 2.73–3.01 Å, Ni–Na 16.3 per nm² at 2.81–3.27 Å, B–Na 2.7 per nm² at 2.82–2.83 Å", "structure": {"cell_A": [[5.108, 7.223, 0.0], [-5.108, 7.223, 0.0], [0.0, 0.0, 43.2]], "symbols": "Na Na Te Na Na Te Na Na Te Na Na Te Na Na Te Na Na Te Na Na Te Na Na Te Na Na Te Na Na Te Na Na Te Na Na Te Na Na Te Na Na Te Na Na Te Na Na Te Ni B B Ni Ni B B Ni Ni B B Ni Ni B B Ni Ni B B Ni Ni B B Ni Ni B B Ni Ni B B Ni Ni B B Ni Ni B B Ni Ni B B Ni Ni B B Ni Ni B B Ni Ni B B Ni Ni B B Ni Ni B B Ni Ni B B Ni Ni B B Ni Ni B B Ni Ni B B Ni Ni B B Ni Ni B B Ni Ni B B Ni Ni B B Ni Ni B B Ni Ni B B Ni Ni B B Ni", "substrate_atoms": 48, "positions_from_the_learned_potential_A": [[0.01, 5.24, 6.85], [0.01, 1.99, 6.85], [-2.54, 10.83, 6.79], [-2.55, 9.05, 9.29], [2.55, 5.4, 9.29], [-0.0, 0.0, 9.23], [-0.0, 5.42, 11.83], [-0.0, 1.81, 11.83], [2.55, 3.61, 11.83], [-2.55, 9.03, 14.39], [2.55, 5.42, 14.39], [-0.0, 0.0, 14.39], [-0.0, 5.42, 16.94], [0.0, 1.81, 16.94], [2.55, 3.61, 16.94], [-2.55, 9.03, 19.5], [2.55, 5.42, 19.5], [-0.0, 0.0, 19.5], [-0.01, 5.35, 21.96], [0.01, 1.82, 22.02], [-2.55, 10.81, 22.07], [-2.54, 9.04, 24.61], [2.57, 5.31, 24.62], [0.0, 14.42, 24.68], [0.01, 12.46, 6.85], [0.01, 9.21, 6.85], [-2.54, 3.61, 6.79], [2.56, 9.05, 9.29], [-2.56, 5.4, 9.29], [-0.0, 7.23, 9.23], [-0.0, 12.64, 11.83], [-0.0, 9.03, 11.83], [2.55, 10.84, 11.83], [2.55, 9.03, 14.39], [-2.55, 5.42, 14.39], [-0.0, 7.22, 14.39], [-0.0, 12.64, 16.94], [-0.0, 9.03, 16.94], [2.55, 10.84, 16.94], [2.55, 9.03, 19.5], [-2.55, 5.42, 19.5], [-0.0, 7.22, 19.5], [-0.0, 12.6, 22.0], [0.01, 9.04, 22.0], [2.55, 10.81, 22.05], [2.54, 9.06, 24.58], [-2.55, 5.28, 24.59], [0.0, 7.17, 24.45], [0.58, 11.16, 36.41], [2.57, 10.76, 35.96], [1.72, 11.96, 34.92], [-1.4, 4.34, 34.29], [1.72, 11.96, 32.78], [-1.4, 4.34, 32.2], [-2.26, 5.54, 31.19], [2.57, 10.76, 30.61], [0.57, 11.16, 29.09], [2.57, 10.76, 28.51], [1.73, 11.99, 27.42], [-1.42, 4.27, 27.0], [2.28, 8.75, 36.41], [4.27, 8.35, 35.96], [3.42, 9.55, 34.92], [0.3, 1.93, 34.29], [3.42, 9.55, 32.78], [0.3, 1.93, 32.2], [-0.55, 3.13, 31.19], [4.28, 8.34, 30.6], [2.29, 8.75, 29.1], [4.26, 8.37, 28.46], [3.4, 9.53, 27.43], [0.34, 1.93, 26.93], [3.99, 6.34, 36.41], [0.87, 13.17, 35.96], [0.01, 14.37, 34.92], [-3.11, 6.74, 34.29], [0.01, 14.37, 32.78], [-3.11, 6.74, 32.2], [-3.95, 7.95, 31.19], [0.86, 13.17, 30.6], [3.96, 6.32, 29.09], [0.87, 13.15, 28.46], [0.01, 14.37, 27.57], [-3.15, 6.82, 26.95], [-1.69, 9.55, 36.41], [0.3, 9.15, 35.96], [-0.55, 10.36, 34.92], [1.43, 9.95, 34.29], [-0.55, 10.36, 32.78], [1.43, 9.95, 32.2], [0.58, 11.16, 31.19], [0.3, 9.14, 30.6], [-1.67, 9.55, 29.08], [0.28, 9.15, 28.43], [-0.57, 10.34, 27.4], [1.44, 10.02, 27.0], [0.01, 7.15, 36.41], [2.0, 6.74, 35.96], [1.15, 7.95, 34.92], [3.14, 7.55, 34.29], [1.15, 7.95, 32.78], [3.14, 7.55, 32.2], [2.28, 8.75, 31.19], [1.99, 6.74, 30.6], [0.01, 7.14, 29.05], [1.98, 6.73, 28.43], [1.21, 7.99, 27.46], [3.17, 7.47, 26.94], [1.72, 4.74, 36.41], [-1.4, 11.56, 35.96], [2.85, 5.54, 34.92], [-0.27, 12.36, 34.29], [2.85, 5.54, 32.78], [-0.27, 12.36, 32.2], [3.98, 6.34, 31.19], [-1.41, 11.55, 30.6], [1.7, 4.75, 29.08], [-1.41, 11.55, 28.47], [2.79, 5.51, 27.42], [-0.32, 12.36, 26.94], [-2.26, 5.54, 36.41], [-0.27, 5.14, 35.96], [-1.12, 6.34, 34.92], [0.87, 5.94, 34.29], [-1.12, 6.34, 32.78], [0.87, 5.94, 32.2], [0.01, 7.14, 31.18], [-0.27, 5.15, 30.6], [-2.27, 5.54, 29.1], [-0.26, 5.14, 28.43], [-1.19, 6.3, 27.46], [0.79, 6.03, 26.85], [-0.55, 3.13, 36.41], [1.43, 2.73, 35.96], [0.58, 3.94, 34.92], [-2.54, 10.76, 34.29], [0.58, 3.93, 32.78], [-2.54, 10.76, 32.2], [1.71, 4.74, 31.19], [1.44, 2.74, 30.6], [-0.54, 3.13, 29.09], [1.43, 2.74, 28.46], [0.59, 3.95, 27.4], [-2.54, 10.76, 26.98], [-3.96, 7.95, 36.41], [-1.97, 7.55, 35.96], [-2.82, 8.75, 34.92], [-0.84, 8.35, 34.29], [-2.82, 8.75, 32.78], [-0.84, 8.35, 32.2], [-1.69, 9.55, 31.19], [-1.96, 7.55, 30.6], [-3.93, 7.97, 29.09], [-1.96, 7.56, 28.43], [-2.76, 8.78, 27.43], [-0.77, 8.27, 26.85]], "relaxed_positions_A": [[0.01, 5.24, 6.85], [0.01, 1.99, 6.85], [-2.54, 10.83, 6.79], [-2.55, 9.05, 9.29], [2.55, 5.4, 9.29], [-0.0, 0.0, 9.23], [0.0, 5.42, 11.83], [0.0, 1.81, 11.83], [2.55, 3.61, 11.83], [-2.55, 9.03, 14.39], [2.55, 5.42, 14.39], [0.0, 0.0, 14.39], [0.0, 5.42, 16.94], [0.0, 1.81, 16.94], [2.55, 3.61, 16.94], [-2.55, 9.03, 19.5], [2.55, 5.42, 19.5], [0.0, 0.0, 19.5], [-0.01, 5.35, 21.99], [0.0, 1.82, 22.07], [-2.55, 10.82, 22.03], [-2.5, 9.05, 24.62], [2.53, 5.31, 24.62], [0.01, 14.42, 24.75], [0.01, 12.46, 6.85], [0.01, 9.21, 6.85], [-2.54, 3.61, 6.79], [2.56, 9.05, 9.29], [-2.56, 5.4, 9.29], [-0.0, 7.23, 9.23], [0.0, 12.64, 11.83], [0.0, 9.03, 11.83], [2.55, 10.84, 11.83], [2.55, 9.03, 14.39], [-2.55, 5.42, 14.39], [0.0, 7.22, 14.39], [0.0, 12.64, 16.94], [0.0, 9.03, 16.94], [2.55, 10.84, 16.94], [2.55, 9.03, 19.5], [-2.55, 5.42, 19.5], [0.0, 7.22, 19.5], [0.0, 12.6, 22.06], [0.01, 9.05, 22.01], [2.56, 10.82, 22.02], [2.53, 9.06, 24.6], [-2.51, 5.3, 24.61], [0.01, 7.18, 24.43], [0.58, 11.17, 36.44], [2.56, 10.76, 35.99], [1.71, 11.97, 34.94], [-1.41, 4.34, 34.32], [1.71, 11.97, 32.81], [-1.41, 4.34, 32.22], [-2.26, 5.55, 31.2], [2.56, 10.76, 30.63], [0.57, 11.16, 29.11], [2.56, 10.76, 28.52], [1.73, 12.0, 27.43], [-1.41, 4.27, 27.0], [2.28, 8.76, 36.44], [4.27, 8.36, 35.99], [3.41, 9.56, 34.94], [0.29, 1.93, 34.32], [3.42, 9.56, 32.81], [0.29, 1.93, 32.22], [-0.55, 3.14, 31.2], [4.27, 8.35, 30.6], [2.28, 8.76, 29.12], [4.26, 8.38, 28.47], [3.4, 9.53, 27.43], [0.36, 1.93, 26.91], [3.98, 6.35, 36.44], [0.86, 13.17, 35.99], [0.01, 14.38, 34.94], [-3.11, 6.75, 34.32], [0.01, 14.37, 32.81], [-3.11, 6.75, 32.22], [-3.96, 7.95, 31.2], [0.86, 13.18, 30.6], [3.96, 6.32, 29.1], [0.87, 13.15, 28.47], [0.01, 14.37, 27.59], [-3.16, 6.85, 26.95], [-1.69, 9.56, 36.44], [0.29, 9.16, 35.99], [-0.56, 10.36, 34.94], [1.43, 9.96, 34.32], [-0.56, 10.36, 32.81], [1.43, 9.96, 32.22], [0.57, 11.16, 31.2], [0.29, 9.15, 30.61], [-1.68, 9.56, 29.1], [0.28, 9.15, 28.43], [-0.58, 10.33, 27.4], [1.43, 10.03, 27.01], [0.01, 7.15, 36.44], [2.0, 6.75, 35.99], [1.14, 7.95, 34.94], [3.13, 7.55, 34.32], [1.14, 7.95, 32.81], [3.13, 7.55, 32.22], [2.28, 8.75, 31.2], [1.99, 6.75, 30.61], [0.01, 7.15, 29.07], [1.98, 6.74, 28.45], [1.22, 8.01, 27.45], [3.19, 7.46, 26.94], [1.71, 4.75, 36.44], [-1.41, 11.57, 35.99], [2.85, 5.55, 34.94], [-0.27, 12.37, 34.32], [2.85, 5.55, 32.81], [-0.27, 12.37, 32.22], [3.98, 6.35, 31.2], [-1.41, 11.56, 30.61], [1.7, 4.74, 29.1], [-1.41, 11.56, 28.47], [2.77, 5.51, 27.42], [-0.33, 12.37, 26.93], [-2.26, 5.55, 36.44], [-0.27, 5.15, 35.99], [-1.13, 6.35, 34.94], [0.86, 5.95, 34.32], [-1.13, 6.35, 32.81], [0.86, 5.95, 32.22], [0.01, 7.15, 31.2], [-0.27, 5.15, 30.61], [-2.26, 5.54, 29.12], [-0.26, 5.15, 28.43], [-1.2, 6.3, 27.45], [0.78, 6.08, 26.83], [-0.56, 3.14, 36.44], [1.43, 2.74, 35.99], [0.58, 3.94, 34.94], [-2.54, 10.76, 34.32], [0.58, 3.94, 32.81], [-2.54, 10.76, 32.22], [1.71, 4.74, 31.21], [1.43, 2.74, 30.61], [-0.55, 3.14, 29.11], [1.43, 2.75, 28.47], [0.6, 3.97, 27.4], [-2.54, 10.77, 26.98], [-3.96, 7.96, 36.44], [-1.98, 7.55, 35.99], [-2.83, 8.76, 34.94], [-0.84, 8.36, 34.32], [-2.83, 8.76, 32.81], [-0.84, 8.36, 32.22], [-1.69, 9.56, 31.21], [-1.97, 7.55, 30.61], [-3.94, 7.98, 29.1], [-1.96, 7.56, 28.45], [-2.74, 8.8, 27.43], [-0.76, 8.22, 26.83]], "largest_force_eV_per_A": 0.017}, "run_times": ["structure search with the learned potential PET-MAD and D3 (156 atoms): 187 s on 16 vCPUs (AMD EPYC).", "r²SCAN+rVV10 potentials and edges of a bulk crystal in our DFT code (3 atoms): 5 s on 16 vCPUs (AMD EPYC).", "HSE06 band edges of a bulk crystal in our DFT code (3 atoms): 6 s on 16 vCPUs (AMD EPYC).", "r²SCAN+rVV10 relaxation of a slab in our DFT code, 3 runs (48 to 156 atoms): 29 to 206 s each on 16 vCPUs (AMD EPYC).", "r²SCAN+rVV10 single point of a slab in our DFT code, 3 runs (48 to 156 atoms): 44 to 1,399 s each on 16 vCPUs (AMD EPYC, Intel Xeon)."]}